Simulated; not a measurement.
{"series": "Adsorption of water and the alcohols, ROH, on α-cristobalite SiO₂(101) with 4.9 Si–H per nm²", "what_changes": "the group R", "about": "These values are gathered from the members' own records, and the series may have further members that aren't given here. A pair of members is compared in the methods that have both. The methods disagree on it if two put it in opposite orders, each by more than any stated margin, and it's otherwise too close to tell if one is within that margin. Signs are counted likewise. A percentage is null where the mean size is within the margin. Agreement between methods doesn't show that they're right.", "quantities": [{"quantity": "adsorption energy, in eV", "methods_and_checks": ["Plane-wave PAW DFT, with one adsorbate in a periodic slab's cell. A learned potential proposed the poses, r²SCAN+rVV10 relaxed the best, and the other functionals took its lowest structure, which they relaxed again on metals and left as it was elsewhere, so another form may be lower in them. Each value is for the lowest structure found in which the adsorbate stays whole, counted from the clean slab and the free adsorbate, and is negative for binding. A member that reacted in every start, or in effect in its lowest structure, is missing. Reactions weren't searched for and no barrier was calculated, so a member with no remark on a lower product may be only metastable too. Members can also differ in their cell, as each one's coverage shows, and unlike surfaces in their slab's thickness and in how fully they're ended."], "members": [{"member": "H2O", "note": "0.6 per nm²; hydrogen-bonded; its class is unchecked against measurements", "r²SCAN+rVV10": -0.28, "rev-vdW-DF2": -0.22, "RPBE-D3": -0.2, "HSE06-D3": -0.23, "ωB97M-V": -0.26}, {"member": "MeOH", "note": "0.6 per nm²; hydrogen-bonded; its class is unchecked against measurements", "r²SCAN+rVV10": -0.35, "rev-vdW-DF2": -0.28, "RPBE-D3": -0.28, "HSE06-D3": -0.3, "ωB97M-V": -0.34}, {"member": "EtOH", "note": "0.6 per nm²; hydrogen-bonded; its class is unchecked against measurements", "r²SCAN+rVV10": -0.37, "rev-vdW-DF2": -0.3, "RPBE-D3": -0.31, "HSE06-D3": -0.33, "ωB97M-V": -0.38}], "agreement": {"margin": 0.05, "all methods": {"on_each_member's_sign": {"agree": 3, "disagree": 0}, "on_each_pair's_order": {"agree": 2, "disagree": 0, "too_close_to_tell": 1}}, "rev-vdW-DF2 against r²SCAN+rVV10": {"on_each_member's_sign": {"agree": 3, "disagree": 0}, "on_each_pair's_order": {"agree": 2, "disagree": 0, "too_close_to_tell": 1}, "mean_difference": 0.0667, "mean_absolute_difference_as_percent_of_the_mean_size": 20.0, "mean_absolute_difference_in_changes_between_members_as_percent_of_their_mean_size": 11.1}, "RPBE-D3 against r²SCAN+rVV10": {"on_each_member's_sign": {"agree": 3, "disagree": 0}, "on_each_pair's_order": {"agree": 2, "disagree": 0, "too_close_to_tell": 1}, "mean_difference": 0.07, "mean_absolute_difference_as_percent_of_the_mean_size": 21.0, "mean_absolute_difference_in_changes_between_members_as_percent_of_their_mean_size": 22.2}, "HSE06-D3 against r²SCAN+rVV10": {"on_each_member's_sign": {"agree": 3, "disagree": 0}, "on_each_pair's_order": {"agree": 2, "disagree": 0, "too_close_to_tell": 1}, "mean_difference": 0.0467, "mean_absolute_difference_as_percent_of_the_mean_size": 14.0, "mean_absolute_difference_in_changes_between_members_as_percent_of_their_mean_size": 11.1}, "ωB97M-V against r²SCAN+rVV10": {"on_each_member's_sign": {"agree": 3, "disagree": 0}, "on_each_pair's_order": {"agree": 2, "disagree": 0, "too_close_to_tell": 1}, "mean_difference": 0.00667, "mean_absolute_difference_as_percent_of_the_mean_size": 4.0, "mean_absolute_difference_in_changes_between_members_as_percent_of_their_mean_size": 33.3}}}]}